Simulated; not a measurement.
{"series": "Reactions of B(CH3)3 in the gas: insertion at B–CH3", "what_changes": "the other molecule", "about": "These values are gathered from the members' own records, and the series may have further members that aren't given here. A pair of members is compared in the methods that have both. The methods disagree on it if two put it in opposite orders, each by more than any stated margin, and it's otherwise too close to tell if one is within that margin. Signs are counted likewise. A percentage is null where the mean size is within the margin. Agreement between methods doesn't show that they're right.", "quantities": [{"quantity": "the reaction's enthalpy at 298 K, in kJ/mol", "methods_and_checks": ["Single points in def2-TZVPD in PySCF, on ωB97X-D3(BJ) structures (or in a few cases ωB97X-V's) that the learned potential OrbMol-v2 proposed, with harmonic thermal terms. Each is one reaction of free molecules in the gas, which was listed by rule, and the pair may react faster in another way. Against measurements on small molecules, ωB97M-V missed three of our five marks. Its reaction enthalpies are off by 7 kJ/mol on average (8%) in 27 cases with no transition metal, which passed, and by 20 (24%) in 14 with one, which missed. Its 16 rates of abstraction are off threefold on average, which passed. Its 12 other rates are off twentyfold, and their changes between like cases by 106%, which missed. The worst are its only two of transition metals: Ti(NMe2)4 with NH3 is ten million times too slow, for no known reason, and Fe(CO)4 with H2, which changes spin, 20,000 times too fast. Its 20 activation energies are off by 7 kJ/mol (42%), which missed. In that order CCSD(T), which lacks that Ti case, is off by 6%, 16%, elevenfold, eightfold and 21%. Four more cases have no calculated rate. Nearly all the rates are of silanes and germanes, and none is of Mo, W, Ru, Rh or Ir, nor of an exchange between centres, a silylation, an addition to an oxo or a transfer of O."], "members": [{"member": "B(CH3)3 + GeH2 → CH3B(CH3)GeH2CH3", "note": "Its own record has doubts.", "ωB97M-V": -117.7, "PW6B95-D3(BJ)": -120.4, "PBE0-D3(BJ)": -137.4, "r²SCAN-D4": -141.0}, {"member": "B(CH3)3 + SiCl2 → CH3B(CH3)SiCl2CH3", "ωB97M-V": -124.9, "PW6B95-D3(BJ)": -129.9, "PBE0-D3(BJ)": -147.4, "r²SCAN-D4": -148.0}, {"member": "B(CH3)3 + SiF2 → CH3B(CH3)SiF2CH3", "ωB97M-V": -103.0, "PW6B95-D3(BJ)": -113.9, "PBE0-D3(BJ)": -129.6, "r²SCAN-D4": -134.4}, {"member": "B(CH3)3 + SiH2 → CH3B(CH3)SiH2CH3", "note": "Its own record has doubts.", "ωB97M-V": -187.1, "PW6B95-D3(BJ)": -198.1, "PBE0-D3(BJ)": -211.4, "r²SCAN-D4": -216.0}, {"member": "B(CH3)3 + SiHCl → CH3B(CH3)SiHClCH3", "note": "Its own record has doubts.", "ωB97M-V": -161.6, "PW6B95-D3(BJ)": -169.0, "PBE0-D3(BJ)": -184.5, "r²SCAN-D4": -187.4}], "agreement": {"margin": 4.0, "all methods": {"on_each_member's_sign": {"agree": 5, "disagree": 0}, "on_each_pair's_order": {"agree": 10, "disagree": 0}}, "PW6B95-D3(BJ) against ωB97M-V": {"on_each_member's_sign": {"agree": 5, "disagree": 0}, "on_each_pair's_order": {"agree": 10, "disagree": 0}, "mean_difference": -7.4, "mean_absolute_difference_as_percent_of_the_mean_size": 5.3, "mean_absolute_difference_in_changes_between_members_as_percent_of_their_mean_size": 10.6}, "PBE0-D3(BJ) against ωB97M-V": {"on_each_member's_sign": {"agree": 5, "disagree": 0}, "on_each_pair's_order": {"agree": 10, "disagree": 0}, "mean_difference": -23.2, "mean_absolute_difference_as_percent_of_the_mean_size": 16.7, "mean_absolute_difference_in_changes_between_members_as_percent_of_their_mean_size": 7.4}, "r²SCAN-D4 against ωB97M-V": {"on_each_member's_sign": {"agree": 5, "disagree": 0}, "on_each_pair's_order": {"agree": 10, "disagree": 0}, "mean_difference": -26.5, "mean_absolute_difference_as_percent_of_the_mean_size": 19.1, "mean_absolute_difference_in_changes_between_members_as_percent_of_their_mean_size": 10.5}}}]}